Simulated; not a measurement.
{"material": "Amm2 BaTiO₃(100) on P4₂/nmc ZrO₂(001)", "family": "junctions of semiconductors and insulators", "design": {"substrate": "ZrO2 P4_2/nmc", "film": "BaTiO3 Amm2", "fit": 1}, "method": "One abrupt interface between two stoichiometric slabs in vacuum, at 0 K, with the film strained to the substrate. Indices are on the axes of each space group's standard setting. Each crystal was relaxed beforehand in r²SCAN+rVV10 in VASP. The learned potential PET-MAD ranked its faces and endings, and with D3 chose the arrangement, and but for magnetic metals and some other magnets set the film's thinning and inner displacements and each slab's far face, which DFT holds as they are. r²SCAN+rVV10 in our DFT code (PAW, 480 eV, dipole correction) relaxed up to 6 Å on each side of the interface, and the same atoms of each slab alone, for up to three pairs of endings. The values are those of the pair with the highest work of separation less the cost of its two cuts, which is the potential's less what the bare slabs gain in DFT. Band edges are those of the unstrained bulk crystals in HSE06, plus any spin–orbit shift from r²SCAN in VASP, lined up by the atoms' potentials in each slab's middle, and followed to the interface along any field there.", "check_against_measurements": {"summary": "The valence offsets were compared with published measurements on 103 pairs, whatever face was measured, and the conduction offsets on 40, many of them derived from measured gaps. They were 0.91 and 0.93 eV off (root mean square). Half of the valence offsets were within 0.38 eV, but 19 missed by over 1 eV, and the worst by 3.9 eV. Sorted afterwards, those with a face that is said to be made neutral by a partly filled plane, or with a warning of a field, did no better than predicting no change, and those with a gap of over 6 eV were about 1.2 eV off. The work and the dipole are unchecked. About a fifth of the library was added after this comparison: most of its magnets, ordered alloys and semimetals, every crystal of over 24 atoms, and those with Pr, Nd or a noble gas.", "properties": {"valence offset": {"bar": "missed, with a mean error in a change of 0.92 eV, against a bar of 0.35 and 1.76 for predicting no change", "least_change_taken_as_resolved": "0.95 eV"}, "conduction offset": {"bar": "missed, with a mean error in a change of 0.70 eV, against a bar of 0.35 and 1.42 for predicting no change", "least_change_taken_as_resolved": "0.95 eV"}}}, "warnings": ["Nothing tests how far the two crystals would react in time, or whether this interface could be grown. Other faces, endings or oxygen contents can give very different values."], "caution": "Some of these results are doubtful; see the notes after them.", "substrate": {"formula": "ZrO2", "space_group": "P4_2/nmc", "lattice_lengths_A": [3.596, 3.596, 5.201], "face": "(001)", "cells_in_the_ending": 1, "outer_planes_before_relaxing": "O, Zr at 1.0 Å, O at 2.1 Å, O at 2.6 Å", "on_the_relaxed_bare_face": "each element's outermost atom lies at a depth of 0.0 Å for O and 0.9 Å for Zr", "hse06_gap_eV": 5.69, "r2scan_rvv10_gap_without_spin_orbit_coupling_eV": 4.58, "spin_orbit_coupling_included": true, "bare_ionisation_energy_eV": 8.89, "bare_electron_affinity_eV": 3.2}, "film": {"formula": "BaTiO3", "space_group": "Amm2", "lattice_lengths_A": [3.972, 5.668, 5.683], "face": "(100)", "cells_in_the_ending": 1, "outer_planes_before_relaxing": "TiO₂, BaO at 2.0 Å", "on_the_relaxed_bare_face": "each element's outermost atom lies at a depth of 0.0 Å for O, 0.1 Å for Ti and 1.9 Å for Ba", "note": "The lattice lengths are the unstrained crystal's, and the bare levels the strained film's.", "hse06_gap_eV": 3.52, "r2scan_rvv10_gap_without_spin_orbit_coupling_eV": 2.44, "spin_orbit_coupling_included": true, "bare_ionisation_energy_eV": 7.5, "bare_electron_affinity_eV": 3.99}, "fit": "4 cells of BaTiO₃(100) on 5 of ZrO₂(001), with [01-1] along [120], in 64.7 Å² and 205 atoms; the film is strained by +0.3% and +0.0% in the plane and +0.1% along its normal", "values": {"valence_offset_eV": 0.91, "conduction_offset_eV": -1.27, "work_of_separation_J_per_m2": 1.55, "shortest_distance_across_A": 1.92, "interface_dipole_eV": -0.48, "alignment": "straddling (type I), with the lower conduction edge in BaTiO₃ and the higher valence edge in BaTiO₃"}, "standard_errors": {}, "definitions": {"valence_offset_eV": "The film's valence edge less the substrate's.", "conduction_offset_eV": "The film's conduction edge less the substrate's.", "work_of_separation_J_per_m2": "The energy to part the interface into two relaxed slabs, with the film still strained.", "shortest_distance_across_A": "The shortest distance between an atom of the substrate and one of the film.", "interface_dipole_eV": "How far joining raises the film's levels against the substrate's, from where a common vacuum level puts them."}, "search": ["the learned potential PET-MAD, with D3's dispersion, relaxed 48 placings of 2 pairs of endings, and has a work of separation of 1.58 J/m² for this one", "ZrO₂ ends, before relaxing and in one cell of its face, in O, Zr at 1.0 Å, O at 2.1 Å, O at 2.6 Å", "BaTiO₃ ends, before relaxing and in one cell of its face, in TiO₂, BaO at 2.0 Å"], "other_endings": ["in the same DFT with BaTiO₃ ending in BaO, TiO₂ at 2.0 Å, which ranks 1.17 J/m² behind: valence offset +4.33 eV, conduction offset +2.15 eV, dipole −0.64 eV and work of separation 0.38 J/m², with a bare ionisation energy of 3.93 eV for BaTiO₃ and Ba–O nearest across (its joined cell's furthest atom, of O, moved 0.25 Å; less sure, for a field in a slab and next to no gap in the joined cell)"], "bonding": "shortest distance across 1.92 Å (Ti–O, the film's atom first); contacts within 1.17 times their covalent radii and 0.7 Å of both atoms' shortest: Ti–O 6.2 per nm² at 1.92–2.29 Å, O–Zr 4.6 per nm² at 1.99–2.24 Å", "structure": {"cell_A": [[3.596, 7.192, 0.0], [-7.192, 3.596, 0.0], [0.0, 0.0, 50.4]], "symbols": "O Zr O O Zr O O Zr O O Zr O O Zr O O Zr O O Zr O O Zr O O Zr O O Zr O O Zr O O Zr O O Zr O O Zr O O Zr O O Zr O O Zr O O Zr O O Zr O O Zr O O Zr O O Zr O O Zr O O Zr O O Zr O O Zr O O Zr O O Zr O O Zr O O Zr O O Zr O O Zr O O Zr O O Zr O O Zr O Ba O Ti O O Ba O Ti O O Ba O Ti O O Ba O Ti O O Ba O Ti O O Ba O Ti O O Ba O Ti O O Ba O Ti O O Ba O Ti O O Ba O Ti O O Ba O Ti O O Ba O Ti O O Ba O Ti O O Ba O Ti O O Ba O Ti O O Ba O Ti O O Ba O Ti O O Ba O Ti O O Ba O Ti O O Ba O Ti O O", "substrate_atoms": 105, "positions_from_the_learned_potential_A": [[-1.82, 3.6, 6.57], [-1.81, 5.4, 7.52], [-3.61, 5.4, 8.46], [-1.81, 3.6, 9.19], [-3.61, 3.6, 10.16], [-3.6, 5.4, 11.16], [-1.8, 3.6, 11.77], [-1.8, 5.39, 12.78], [-3.6, 5.39, 13.82], [-1.8, 3.6, 14.34], [-3.6, 3.6, 15.38], [-3.6, 5.39, 16.42], [-1.8, 3.6, 16.94], [-1.8, 5.39, 17.98], [-3.6, 5.3, 18.98], [-1.82, 3.56, 19.53], [-3.59, 3.75, 20.62], [-3.4, 5.51, 21.6], [-1.65, 3.56, 22.14], [-1.55, 5.41, 22.95], [-3.08, 5.02, 24.21], [-1.82, 7.2, 6.57], [-1.81, 9.0, 7.52], [-3.61, 9.0, 8.46], [-1.81, 7.2, 9.19], [-3.61, 7.19, 10.16], [-3.6, 8.99, 11.16], [-1.8, 7.19, 11.77], [-1.8, 8.99, 12.78], [-3.6, 8.99, 13.82], [-1.8, 7.19, 14.34], [-3.6, 7.19, 15.38], [-3.6, 8.99, 16.42], [-1.8, 7.19, 16.94], [-1.8, 8.99, 17.98], [-3.59, 8.98, 19.07], [-1.82, 7.15, 19.58], [-3.53, 7.37, 20.72], [-3.36, 9.18, 21.76], [-1.63, 7.27, 22.16], [-1.51, 9.12, 23.11], [2.67, 7.2, 24.24], [-5.41, 3.6, 6.57], [-5.41, 5.4, 7.52], [-0.02, 1.81, 8.46], [-5.41, 3.6, 9.19], [3.58, 7.19, 10.16], [-0.01, 1.8, 11.16], [-5.4, 3.6, 11.77], [-5.39, 5.39, 12.78], [0.0, 1.8, 13.82], [-5.39, 3.6, 14.34], [0.0, 0.0, 15.38], [0.0, 1.8, 16.42], [-5.39, 3.6, 16.94], [-5.39, 5.39, 17.98], [0.01, 1.83, 19.01], [-5.39, 3.58, 19.64], [-0.05, 0.05, 20.56], [0.11, 1.78, 21.6], [-5.07, 3.82, 22.5], [-5.02, 5.56, 23.56], [0.2, 2.5, 24.12], [1.78, 3.6, 6.57], [1.78, 5.4, 7.52], [-0.02, 5.4, 8.46], [1.78, 3.6, 9.19], [-0.02, 3.6, 10.16], [-0.01, 5.4, 11.16], [1.8, 3.6, 11.77], [1.8, 5.39, 12.78], [0.0, 5.39, 13.82], [-5.39, 7.19, 14.34], [0.0, 3.6, 15.38], [0.0, 5.39, 16.42], [-5.39, 7.19, 16.94], [1.8, 5.39, 17.98], [0.01, 5.36, 19.0], [-5.34, 7.18, 19.73], [-0.05, 3.54, 20.54], [0.19, 5.32, 21.56], [-4.86, 7.32, 22.65], [1.73, 5.58, 23.35], [-0.04, 5.72, 24.12], [1.78, 7.2, 6.57], [-1.81, 1.8, 7.52], [-3.61, 1.81, 8.46], [1.78, 7.2, 9.19], [-0.02, 7.19, 10.16], [-0.01, 8.99, 11.16], [1.8, 7.19, 11.77], [-1.8, 1.8, 12.78], [-3.6, 1.8, 13.82], [1.8, 7.19, 14.34], [0.0, 7.19, 15.38], [-3.6, 1.8, 16.42], [1.8, 7.19, 16.94], [-1.8, 1.8, 17.98], [-0.01, 8.89, 18.98], [1.82, 7.19, 19.46], [0.04, 7.26, 20.53], [-3.54, 1.9, 21.52], [1.75, 7.23, 21.97], [-1.59, 1.7, 23.15], [0.22, 8.75, 24.14], [-3.74, 7.5, 43.78], [2.51, 6.68, 43.83], [2.56, 6.56, 41.94], [1.64, 4.89, 41.92], [-2.9, 9.37, 41.92], [-3.75, 7.51, 39.89], [2.52, 6.68, 39.9], [2.57, 6.54, 37.93], [1.63, 4.91, 37.93], [-2.92, 9.38, 37.93], [-3.75, 7.51, 35.94], [2.52, 6.68, 35.94], [2.57, 6.54, 33.96], [1.63, 4.91, 33.96], [-2.92, 9.38, 33.96], [-3.75, 7.51, 31.97], [2.52, 6.68, 31.97], [2.59, 6.48, 29.98], [1.65, 4.9, 30.03], [-2.89, 9.37, 30.03], [-3.79, 7.49, 27.8], [2.64, 6.47, 28.0], [2.37, 6.76, 26.07], [2.02, 5.04, 25.55], [-2.27, 9.12, 24.96], [-5.54, 3.91, 43.78], [0.71, 3.09, 43.83], [0.77, 2.96, 41.94], [-0.16, 1.29, 41.92], [-4.7, 5.77, 41.92], [-5.55, 3.91, 39.89], [0.72, 3.09, 39.9], [0.77, 2.95, 37.93], [-0.17, 1.31, 37.93], [-4.71, 5.78, 37.93], [-5.55, 3.91, 35.94], [0.72, 3.09, 35.94], [0.77, 2.95, 33.96], [-0.17, 1.31, 33.96], [-4.71, 5.78, 33.96], [-5.55, 3.91, 31.97], [0.72, 3.09, 31.97], [0.79, 2.94, 29.96], [-0.14, 1.32, 29.96], [-4.7, 5.8, 29.99], [-5.52, 3.92, 28.02], [0.79, 3.16, 28.0], [0.49, 2.79, 26.0], [-0.18, 1.22, 26.42], [-4.92, 5.8, 25.7], [-0.15, 5.71, 43.78], [-1.08, 8.48, 43.83], [-1.03, 8.36, 41.94], [-1.96, 6.69, 41.92], [0.7, 7.57, 41.92], [-0.15, 5.71, 39.89], [-1.08, 8.48, 39.9], [-1.03, 8.34, 37.93], [-1.97, 6.71, 37.93], [0.68, 7.58, 37.93], [-0.15, 5.71, 35.94], [-1.08, 8.48, 35.94], [-1.03, 8.34, 33.96], [-1.97, 6.71, 33.96], [0.68, 7.58, 33.96], [-0.15, 5.71, 31.97], [-1.08, 8.48, 31.97], [-1.07, 8.32, 29.97], [-1.97, 6.72, 29.98], [0.66, 7.57, 29.94], [-0.19, 5.67, 28.0], [-1.18, 8.54, 27.98], [-0.94, 8.28, 26.02], [-1.84, 6.74, 26.11], [0.78, 7.51, 26.36], [-1.95, 2.11, 43.78], [-2.88, 4.89, 43.83], [-2.83, 4.76, 41.94], [-3.76, 3.09, 41.92], [-1.1, 3.97, 41.92], [-1.95, 2.11, 39.89], [-2.88, 4.88, 39.9], [-2.82, 4.75, 37.93], [-3.77, 3.11, 37.93], [-1.12, 3.98, 37.93], [-1.95, 2.12, 35.94], [-2.88, 4.88, 35.94], [-2.82, 4.75, 33.96], [-3.77, 3.11, 33.96], [-1.12, 3.98, 33.96], [-1.95, 2.12, 31.97], [-2.88, 4.88, 31.97], [-2.84, 4.76, 30.0], [-3.76, 3.14, 30.0], [-1.12, 4.01, 29.99], [-2.0, 2.14, 28.13], [-2.91, 4.96, 28.03], [-2.8, 4.64, 26.08], [-3.72, 3.15, 26.25], [-1.11, 3.91, 26.12]], "relaxed_positions_A": [[-1.82, 3.6, 6.57], [-1.81, 5.4, 7.52], [-3.61, 5.4, 8.46], [-1.81, 3.6, 9.19], [-3.61, 3.6, 10.16], [-3.6, 5.4, 11.16], [-1.8, 3.6, 11.77], [-1.8, 5.39, 12.78], [-3.6, 5.39, 13.82], [-1.8, 3.6, 14.34], [-3.6, 3.6, 15.38], [-3.6, 5.39, 16.42], [-1.8, 3.6, 16.94], [-1.8, 5.39, 17.98], [-3.6, 5.31, 18.98], [-1.82, 3.57, 19.52], [-3.59, 3.74, 20.61], [-3.4, 5.5, 21.59], [-1.67, 3.55, 22.13], [-1.56, 5.41, 22.96], [-3.09, 5.03, 24.21], [-1.82, 7.2, 6.57], [-1.81, 9.0, 7.52], [-3.61, 9.0, 8.46], [-1.81, 7.2, 9.19], [-3.61, 7.19, 10.16], [-3.6, 8.99, 11.16], [-1.8, 7.19, 11.77], [-1.8, 8.99, 12.78], [-3.6, 8.99, 13.82], [-1.8, 7.19, 14.34], [-3.6, 7.19, 15.38], [-3.6, 8.99, 16.42], [-1.8, 7.19, 16.94], [-1.8, 8.99, 17.98], [-3.6, 8.99, 19.06], [-1.82, 7.16, 19.57], [-3.53, 7.36, 20.72], [-3.36, 9.18, 21.75], [-1.65, 7.27, 22.16], [-1.51, 9.12, 23.11], [2.67, 7.21, 24.24], [-5.41, 3.6, 6.57], [-5.41, 5.4, 7.52], [-0.02, 1.81, 8.46], [-5.41, 3.6, 9.19], [3.58, 7.19, 10.16], [-0.01, 1.8, 11.16], [-5.4, 3.6, 11.77], [-5.39, 5.39, 12.78], [0.0, 1.8, 13.82], [-5.39, 3.6, 14.34], [0.0, 0.0, 15.38], [0.0, 1.8, 16.42], [-5.39, 3.6, 16.94], [-5.39, 5.39, 17.98], [0.01, 1.83, 19.01], [-5.39, 3.59, 19.63], [-0.05, 0.05, 20.56], [0.12, 1.78, 21.61], [-5.08, 3.82, 22.49], [-5.03, 5.55, 23.55], [0.2, 2.51, 24.12], [1.78, 3.6, 6.57], [1.78, 5.4, 7.52], [-0.02, 5.4, 8.46], [1.78, 3.6, 9.19], [-0.02, 3.6, 10.16], [-0.01, 5.4, 11.16], [1.8, 3.6, 11.77], [1.8, 5.39, 12.78], [0.0, 5.39, 13.82], [-5.39, 7.19, 14.34], [0.0, 3.6, 15.38], [0.0, 5.39, 16.42], [-5.39, 7.19, 16.94], [1.8, 5.39, 17.98], [0.01, 5.36, 19.0], [-5.34, 7.18, 19.72], [-0.05, 3.54, 20.54], [0.17, 5.33, 21.55], [-4.87, 7.32, 22.64], [1.73, 5.58, 23.36], [-0.05, 5.75, 24.11], [1.78, 7.2, 6.57], [-1.81, 1.8, 7.52], [-3.61, 1.81, 8.46], [1.78, 7.2, 9.19], [-0.02, 7.19, 10.16], [-0.01, 8.99, 11.16], [1.8, 7.19, 11.77], [-1.8, 1.8, 12.78], [-3.6, 1.8, 13.82], [1.8, 7.19, 14.34], [0.0, 7.19, 15.38], [-3.6, 1.8, 16.42], [1.8, 7.19, 16.94], [-1.8, 1.8, 17.98], [-0.01, 8.91, 18.97], [1.82, 7.2, 19.46], [0.04, 7.25, 20.54], [-3.56, 1.89, 21.51], [1.75, 7.24, 21.97], [-1.58, 1.7, 23.16], [0.23, 8.77, 24.12], [-3.75, 7.5, 43.78], [2.5, 6.68, 43.83], [2.56, 6.56, 41.94], [1.63, 4.89, 41.92], [-2.91, 9.37, 41.92], [-3.76, 7.51, 39.89], [2.51, 6.68, 39.9], [2.56, 6.54, 37.93], [1.62, 4.91, 37.93], [-2.92, 9.37, 37.93], [-3.76, 7.51, 35.94], [2.51, 6.68, 35.94], [2.56, 6.54, 33.95], [1.62, 4.91, 33.96], [-2.92, 9.37, 33.96], [-3.76, 7.51, 31.97], [2.51, 6.68, 31.97], [2.58, 6.49, 29.99], [1.64, 4.9, 30.02], [-2.9, 9.37, 30.03], [-3.8, 7.48, 27.82], [2.64, 6.47, 28.0], [2.37, 6.76, 26.08], [2.03, 5.04, 25.52], [-2.26, 9.13, 24.95], [-5.55, 3.91, 43.78], [0.71, 3.09, 43.83], [0.76, 2.96, 41.94], [-0.17, 1.29, 41.92], [-4.7, 5.77, 41.92], [-5.56, 3.91, 39.89], [0.71, 3.08, 39.9], [0.76, 2.95, 37.93], [-0.18, 1.31, 37.93], [-4.72, 5.78, 37.93], [-5.55, 3.91, 35.94], [0.71, 3.08, 35.94], [0.76, 2.95, 33.95], [-0.18, 1.31, 33.96], [-4.72, 5.78, 33.96], [-5.55, 3.91, 31.97], [0.71, 3.08, 31.97], [0.78, 2.95, 29.98], [-0.15, 1.32, 29.96], [-4.71, 5.8, 29.99], [-5.52, 3.92, 28.03], [0.78, 3.16, 27.99], [0.49, 2.8, 26.01], [-0.18, 1.21, 26.42], [-4.93, 5.8, 25.7], [-0.16, 5.7, 43.78], [-1.09, 8.48, 43.83], [-1.04, 8.35, 41.94], [-1.97, 6.68, 41.92], [0.69, 7.57, 41.92], [-0.16, 5.71, 39.89], [-1.09, 8.48, 39.9], [-1.03, 8.34, 37.93], [-1.98, 6.7, 37.93], [0.67, 7.58, 37.93], [-0.16, 5.71, 35.94], [-1.09, 8.48, 35.94], [-1.03, 8.34, 33.95], [-1.98, 6.7, 33.96], [0.67, 7.58, 33.96], [-0.16, 5.71, 31.97], [-1.09, 8.48, 31.97], [-1.08, 8.32, 29.98], [-1.98, 6.71, 29.99], [0.66, 7.57, 29.94], [-0.2, 5.67, 28.0], [-1.19, 8.53, 27.97], [-0.94, 8.28, 26.02], [-1.86, 6.74, 26.11], [0.78, 7.5, 26.35], [-1.95, 2.11, 43.78], [-2.89, 4.88, 43.83], [-2.84, 4.76, 41.94], [-3.76, 3.09, 41.92], [-1.11, 3.97, 41.92], [-1.96, 2.11, 39.89], [-2.89, 4.88, 39.9], [-2.83, 4.74, 37.93], [-3.77, 3.11, 37.93], [-1.12, 3.98, 37.93], [-1.96, 2.11, 35.94], [-2.88, 4.88, 35.94], [-2.83, 4.74, 33.95], [-3.77, 3.11, 33.96], [-1.12, 3.98, 33.96], [-1.96, 2.11, 31.97], [-2.88, 4.88, 31.97], [-2.85, 4.76, 30.01], [-3.76, 3.13, 30.0], [-1.13, 4.0, 29.99], [-2.01, 2.14, 28.12], [-2.92, 4.96, 28.03], [-2.81, 4.65, 26.09], [-3.73, 3.15, 26.24], [-1.12, 3.92, 26.11]], "largest_force_eV_per_A": 0.047}, "notes_on_the_results": {"warnings": ["The joined cell has rearranged, moving an atom of O in ZrO₂ by 2.0 Å and an atom of O in BaTiO₃ by 1.3 Å, and another search could end elsewhere.", "The crystals have begun to react or mix, and the values include that. These atoms have lost at least half of their shortest bonds to their own crystal, and are bonded to the other: 1 O of BaTiO₃ (from Ti to Zr)."]}, "run_times": ["structure search with the learned potential PET-MAD and D3 (205 atoms): 658 s on 16 vCPUs (AMD EPYC).", "r²SCAN+rVV10 potentials and edges of a bulk crystal in our DFT code, 2 runs (5 to 6 atoms): 4 to 17 s each on 16 vCPUs (AMD EPYC, Intel Xeon).", "HSE06 band edges of a bulk crystal in our DFT code, 2 runs (5 to 6 atoms): 6 to 19 s each on 16 vCPUs (AMD EPYC, Intel Xeon).", "r²SCAN+rVV10 relaxation of a slab in our DFT code, 5 runs (100 to 205 atoms): 64 to 1,232 s each on 16 vCPUs (Intel Xeon).", "r²SCAN+rVV10 single point of a slab in our DFT code, 4 runs (100 to 205 atoms): 80 to 806 s each on 16 vCPUs (AMD EPYC, Intel Xeon).", "r²SCAN+rVV10 single point of a slab in our DFT code (205 atoms): 242 s on 60 vCPUs (Intel Xeon)."]}